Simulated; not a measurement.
{"film": "amorphous InGaZnO₄ of low density (4.75 g/cm³)", "defect": "one H in an oxygen vacancy", "series": "Single H atoms in oxygen vacancies in amorphous InGaZnO₄ of low density (4.75 g/cm³), from site to site", "method": "Plane-wave PAW DFT in our DFT code, at the one k-point (¼, ¼, ¼) and at the film's own fixed lattice. r²SCAN found the structures, with the middle of a smooth cutoff at 330 eV in the searches and then at 540 eV. HSE06, DD-PBE0 and HISS are single points at those structures, at 510 eV. DD-PBE0 has 1/ε∞ = 0.337 of exact exchange, by the film's calculated ε∞, and HISS is a double range-separated hybrid. An even number of electrons was relaxed without spin, and then tested for a lower magnetic state in r²SCAN, but in the hybrids only at saddles with a narrow gap. \"HSE06, relaxed\" is no single point, but has each structure converged again in HSE06. At each charge DFT relaxed starting structures about the site, and for a full shell that stayed there a learned potential proposed more. The lowest form at the site was taken, which needn't be the lowest in the cell. Where hops were searched, it then settled, step by step, into any lower minimum that it reaches with its electrons kept, either over less than 0.2 eV or, if that minimum is no hop away, by a way no higher than its lowest hop. Values are for the settled form unless they say otherwise. Only forms with the H on metal were searched, and a hydroxyl beside trapped electrons may lie lower. Further electrons count as the defect's if a metal within 4.2 Å of the H has a good share of them, so their trap may be a new bond beside it. Some starts at −1 moved metals or an O by 1 to 3 Å to make room for one, and how fast such a form arises is unknown. The learned potential followed up only the first round of those starts, and only where that gave a new or lower form. A hop moves an O or H by over 1.5 Å to another site, or changes what an H is bonded to. It keeps any trapped electrons at every minimum and saddle on its way, and in r²SCAN has a barrier back of at least 0.15 eV. Its barrier is r²SCAN's highest saddle over the start, with no zero-point energy or correction for images. Where it has several, those within 0.1 eV of that one were tested too, and some lower ones, as where its prefactor is large. Its rate adds the waiting time over any of them that lengthens the wait by a quarter or more in some method. An untested one may still be the slowest. A rate is along that one way, and counts no time in any minimum but the start. A hop's end may fall further. A single hop may be undone, so these aren't the activation energies of diffusion. Climbing-image nudged elastic bands (NEBs) ran towards the likeliest neighbouring minima. A saddle was sought at each hump, and any that converged was relaxed down both sides, until saddles, or NEBs with no hump, joined the two ends, or a few rounds had run. The lowest hops found are given, with each sort of end in turn. Rates are from harmonic transition-state theory with quantum modes and no thermal expansion, times Skodje and Truhlar's tunnelling factor for a parabolic barrier. A prefactor is one saddle's rate divided by exp(−barrier/kT), so it includes the zero-point energy, which the barrier leaves out. Every method's rate has r²SCAN's prefactor, in which any other mode within 15 cm⁻¹ of zero counts as 15. The modes are the whole cell's, at the lower cutoff. Structures and charges are r²SCAN's. In, Ga and Zn count as bonded to O within 2.65, 2.35 and 2.5 Å, and to H within 2.45, 2.2 and 2.25. A bond to O is broken or made if it passes that by 0.15 Å on both sides. Coordinates are in Å from the O, the vacant site, the H or the middle of two H.", "film's_making": "The film is modelled by 8 cubic, periodic and stoichiometric cells of 168 atoms, with no surface and no hydrogen of their own. A learned potential cooled each from a melt, at 10 K/ps from 1,900 to 700 K, in a swollen box that it then released, which left it less dense, with wider voids. r²SCAN relaxed the cells to zero pressure, though a cube keeps a shear stress of about 1 GPa, and aged them: it put a vacancy (neutral, and +2) or a proton at each O, or a hydride beside each metal atom, relaxed, undid that and relaxed again, and kept any form that was over 0.04 eV lower with no O–O or metal–metal bond. A wider search can still find lower ones. A sputtered or ALD film isn't made so, and its structure may differ.", "known_errors": "At 34 sites r²SCAN's search was repeated with twice the effort and another seed. Of their 50 lowest barriers, 37 stayed within 0.05 eV. The rest moved by a median of 24%, and three several-fold, mostly as the defect began in another form. At the full cutoff and with opposite finite differences, 12 hops' r²SCAN prefactors moved by 0.08 of a decade (root mean square; 20%), but the harmonic approximation itself wasn't tested. Converged again in cells eight times as large, in r²SCAN at the lower cutoff, 61 barriers moved by 0.10 eV (root mean square; 12% of their mean), and most where the defect rearranges the film widely. Nine more had saddles whose filled level lay over r²SCAN's conduction edge or within 0.3 eV of it, and at least four of those ionised. Even with their electrons kept at the defect, the nine fell by 25% on average (17% in HSE06 at those structures), and two by over 75%. At the same structures, 31 r²SCAN barriers differed in VASP by 0.05 eV (root mean square; 6%). Against the RPA at the same structures, 36 barriers of defects with H were on average 12% lower in r²SCAN, and 7 to 8% in HSE06 and DD-PBE0, while HISS's scattered by 12%. For 24 of bare vacancies, the root mean square difference was 5% in HSE06 and DD-PBE0, 10% in r²SCAN and 14% in HISS.", "lab_check": "We found no measured barrier or rate that is known to be this defect's, so these values are unchecked. Models of films' anneals and transistors' drift that were built on like calculations have missed their tests against measurements.", "cell": {"atoms": "In24 Ga24 Zn24 O96", "side_Å": 13.77, "film's_density_g/cm³": 4.75}, "site": "cell 5, site 161 (In2Ga), an O that was chosen at random, apart from its cell's others", "charges": [{"charge": "+1", "start": {"vacant_O_site_in_the_perfect_film": {"its_metals_(and_how_many_O_each_has)": "Ga at 1.82 Å (4 O), In at 2.07 Å (5 O), In at 2.17 Å (5 O)", "Bader_charge_e": -1.3, "electron's_potential_energy_over_the_mean_at_O_eV": 0.21}, "hydrogen_is": "H on metal", "hydrogen": [{"nearest_O_Å": 2.656, "its_metals": "Ga at 1.67 Å (3 O), In at 1.99 Å (4 O)", "Bader_charge_e": -0.48}]}, "search": "36 relaxations at neighbouring places, 22 NEBs and 27 saddles", "hops": [{"hop": "from H on metal to a hydroxyl", "saddles_on_the_way": 1, "H_moves_Å": [2.1], "film's_change": {"furthest_move": "Ga by 1.49 Å", "move_over_0.5_Å": "1 Ga, 1 Zn and 3 O", "bonds_broken": "1 In–O and 1 Zn–O", "bonds_made": "1 In–O and 1 Ga–O"}, "saddle": {"its_unstable_mode_moves_most": "H", "hydrogen": [{"nearest_O_Å": 1.537, "its_metals": "In at 1.87 Å (3 O)", "Bader_charge_e": 0.02}], "atoms_within_3.5_Å_of_the_moving_H_xyz": "H 0.00 0.00 0.00; O 1.04 -0.27 -1.10; In -1.31 0.41 1.27; Ga 1.42 1.45 -1.62; Ga 0.42 -1.35 -2.42; O -0.18 2.29 -1.68; O -0.53 -2.15 2.17; O -2.49 2.10 0.69; Zn 0.01 -3.33 0.72; O -0.76 -2.70 -2.05; O -0.62 0.77 3.35; O 2.83 1.96 -0.62", "imaginary_wavenumber_cm⁻¹": 652}, "end": {"hydrogen_is": "a hydroxyl", "hydrogen": [{"nearest_O_Å": 0.978, "next_O_Å": 3.01, "between_those_O_Å": 2.93, "nearest_O's_metals": "Ga at 1.88 Å (4 O), Ga at 1.93 Å (4 O)", "Bader_charge_e": 0.57}], "trapped_electrons": {"of_the_highest_filled_level": "In with 3 O has 35% (and gains 0.99 e)"}}, "end_over_the_start_eV": {"r²SCAN": 0.23, "HSE06": 0.22, "DD-PBE0": 0.37, "HISS": 0.5, "HSE06, relaxed": 0.22}, "barrier_eV": {"r²SCAN": 1.02, "HSE06": 1.07, "DD-PBE0": 1.21, "HISS": 1.32, "HSE06, relaxed": 1.07}, "barrier's_range_across_methods": {"eV": 0.29, "percent_of_their_mean": 26}, "zero-point_change_eV": -0.11, "rates": {"100 °C": {"prefactor_THz": 1100.0, "log10_of_the_rate_per_second": {"r²SCAN": 1.2, "HSE06": 0.5, "DD-PBE0": -1.3, "HISS": -2.8, "HSE06, relaxed": 0.6}, "range_in_decades": 4.0, "H's_rate_over_D's": 2.3}, "250 °C": {"prefactor_THz": 540.0, "log10_of_the_rate_per_second": {"r²SCAN": 4.9, "HSE06": 4.4, "DD-PBE0": 3.1, "HISS": 2.0, "HSE06, relaxed": 4.4}, "range_in_decades": 2.8, "H's_rate_over_D's": 1.7}, "400 °C": {"prefactor_THz": 390.0, "log10_of_the_rate_per_second": {"r²SCAN": 6.9, "HSE06": 6.6, "DD-PBE0": 5.5, "HISS": 4.7, "HSE06, relaxed": 6.6}, "range_in_decades": 2.2, "H's_rate_over_D's": 1.5}}}, {"hop": "from H on metal to a hydroxyl", "saddles_on_the_way": 1, "H_moves_Å": [2.26], "film's_change": {"furthest_move": "Zn by 0.93 Å", "move_over_0.5_Å": "1 Zn, 1 Ga, 1 In and 1 O", "bonds_broken": "2 In–O and 1 Zn–O", "bonds_made": "1 Zn–O"}, "saddle": {"its_unstable_mode_moves_most": "H", "hydrogen": [{"nearest_O_Å": 1.491, "its_metals": "In at 2.00 Å (3 O), Ga at 2.03 Å (3 O)", "Bader_charge_e": -0.06}], "atoms_within_3.5_Å_of_the_moving_H_xyz": "H 0.00 0.00 0.00; O -0.18 -1.35 0.61; In -1.48 1.27 0.44; Ga 0.76 1.07 -1.54; O 0.90 -0.67 -2.14; Zn 0.34 -2.37 -1.11; O -0.50 1.31 2.31; Ga -1.94 -1.69 1.18; O -2.85 -0.31 0.34; O 2.69 0.01 1.19; In 1.72 -1.85 1.61; In 1.62 1.46 2.25; O -0.39 2.11 -2.55; O 2.03 -2.73 -0.25", "imaginary_wavenumber_cm⁻¹": 1284}, "end": {"hydrogen_is": "a hydroxyl", "hydrogen": [{"nearest_O_Å": 0.975, "next_O_Å": 2.6, "between_those_O_Å": 3.15, "nearest_O's_metals": "Ga at 1.91 Å (4 O), Zn at 2.15 Å (4 O), In at 2.27 Å (5 O)", "Bader_charge_e": 0.55}], "trapped_electrons": {"of_the_highest_filled_level": "Ga with 3 O has 16% (and gains 0.56 e), In with 3 O has 16% (and gains 0.63 e)", "closest_of_those_metals": "Ga–In at 2.74 Å, against 3.33 in the perfect film"}}, "end_over_the_start_eV": {"r²SCAN": 0.29, "HSE06": 0.1, "DD-PBE0": 0.11, "HISS": 0.16, "HSE06, relaxed": 0.09}, "barrier_eV": {"r²SCAN": 1.42, "HSE06": 1.36, "DD-PBE0": 1.42, "HISS": 1.51, "HSE06, relaxed": 1.35}, "barrier's_range_across_methods": {"eV": 0.16, "percent_of_their_mean": 11}, "zero-point_change_eV": -0.05, "rates": {"100 °C": {"prefactor_THz": 290.0, "log10_of_the_rate_per_second": {"r²SCAN": -4.7, "HSE06": -3.9, "DD-PBE0": -4.7, "HISS": -5.9, "HSE06, relaxed": -3.7}, "range_in_decades": 2.2, "H's_rate_over_D's": 4.0}, "250 °C": {"prefactor_THz": 100.0, "log10_of_the_rate_per_second": {"r²SCAN": 0.4, "HSE06": 0.9, "DD-PBE0": 0.3, "HISS": -0.5, "HSE06, relaxed": 1.0}, "range_in_decades": 1.6, "H's_rate_over_D's": 2.2}, "400 °C": {"prefactor_THz": 70.0, "log10_of_the_rate_per_second": {"r²SCAN": 3.2, "HSE06": 3.7, "DD-PBE0": 3.2, "HISS": 2.5, "HSE06, relaxed": 3.8}, "range_in_decades": 1.2, "H's_rate_over_D's": 1.8}}}, {"hop": "H moves among the metals", "saddles_on_the_way": 1, "H_moves_Å": [4.87], "film's_change": {"furthest_move": "In by 2.02 Å", "move_over_0.5_Å": "2 In, 5 O, 1 Zn and 1 Ga", "bonds_broken": "3 In–O and 1 Zn–O", "bonds_made": "2 In–O and 1 Zn–O"}, "saddle": {"its_unstable_mode_moves_most": "H", "hydrogen": [{"nearest_O_Å": 2.655, "its_metals": "In at 1.75 Å (3 O)", "Bader_charge_e": -0.32}], "atoms_within_3.5_Å_of_the_moving_H_xyz": "H 0.00 0.00 0.00; In -0.99 -1.43 -0.14; O 0.43 -2.33 1.19; O -1.99 -0.60 -1.79; In 2.43 -1.85 0.98; Ga -0.94 -0.07 -3.20; O 3.45 -0.30 0.11", "imaginary_wavenumber_cm⁻¹": 172}, "end": {"hydrogen_is": "H on metal", "hydrogen": [{"nearest_O_Å": 2.841, "its_metals": "In at 1.70 Å (3 O)", "Bader_charge_e": -0.26}]}, "end_over_the_start_eV": {"r²SCAN": 0.78, "HSE06": 0.73, "DD-PBE0": 0.77, "HISS": 0.83, "HSE06, relaxed": 0.73}, "barrier_eV": {"r²SCAN": 1.7, "HSE06": 1.62, "DD-PBE0": 1.62, "HISS": 1.64, "HSE06, relaxed": 1.61}, "barrier's_range_across_methods": {"eV": 0.09, "percent_of_their_mean": 5}, "zero-point_change_eV": -0.05, "rates": {"100 °C": {"prefactor_THz": 740.0, "log10_of_the_rate_per_second": {"r²SCAN": -8.1, "HSE06": -7.0, "DD-PBE0": -7.0, "HISS": -7.2, "HSE06, relaxed": -6.9}, "range_in_decades": 1.2, "H's_rate_over_D's": 1.4}, "250 °C": {"prefactor_THz": 700.0, "log10_of_the_rate_per_second": {"r²SCAN": -1.5, "HSE06": -0.7, "DD-PBE0": -0.7, "HISS": -0.9, "HSE06, relaxed": -0.7}, "range_in_decades": 0.8, "H's_rate_over_D's": 1.3}, "400 °C": {"prefactor_THz": 690.0, "log10_of_the_rate_per_second": {"r²SCAN": 2.1, "HSE06": 2.7, "DD-PBE0": 2.7, "HISS": 2.6, "HSE06, relaxed": 2.8}, "range_in_decades": 0.7, "H's_rate_over_D's": 1.3}}}]}], "note_on_the_runs": "A run of rough relaxations has up to four, with the time of all and the steps of the longest.", "run_times": ["rough r²SCAN relaxations of a search, in our DFT code, 9 runs (168 atoms): 271 to 889 s each on 8 vCPUs (AMD EPYC).", "rough r²SCAN bands, with their saddles and descents, in our DFT code, 22 runs (168 atoms): 246 to 2,720 s each on 8 vCPUs (AMD EPYC).", "r²SCAN saddle search and single point, in our DFT code, 3 runs (168 atoms): 365 to 441 s each on 8 vCPUs (AMD EPYC).", "single points in HSE06, DD-PBE0, HISS, with the search for lower states, in our DFT code, 6 runs (168 atoms): 41 to 58 s each on one H200.", "HSE06 saddle search and single point, in our DFT code, 3 runs (168 atoms): 35 to 41 s each on one H200.", "r²SCAN relaxation and single point, in our DFT code, 3 runs (168 atoms): 311 to 428 s each on 8 vCPUs (AMD EPYC).", "HSE06 relaxation and single point, in our DFT code, 3 runs (168 atoms): 22 to 27 s each on one H200.", "the whole cell's rough r²SCAN force constants, by finite differences, in our DFT code, 4 runs (168 atoms): 187 to 238 s each on one H200."]}